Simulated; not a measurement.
{"material": "R-3m CuAlO₂(01-12) on I4₁/amd Mg₂NF(001)", "family": "junctions of semiconductors and insulators", "design": {"substrate": "Mg2NF", "film": "CuAlO2", "fit": 1}, "method": "One abrupt interface between two stoichiometric slabs in vacuum, at 0 K, with the film strained to the substrate. Indices are on the axes of each space group's standard setting. Each crystal was relaxed beforehand in r²SCAN+rVV10 in VASP. The learned potential PET-MAD ranked its faces and endings, and with D3 chose the arrangement, and but for magnetic metals and some other magnets set the film's thinning and inner displacements and each slab's far face, which DFT holds as they are. r²SCAN+rVV10 in our DFT code (PAW, 480 eV, dipole correction) relaxed up to 6 Å on each side of the interface, and the same atoms of each slab alone, for up to three pairs of endings. The values are those of the pair with the highest work of separation less the cost of its two cuts, which is the potential's less what the bare slabs gain in DFT. Band edges are those of the unstrained bulk crystals in HSE06, plus any spin–orbit shift from r²SCAN in VASP, lined up by the atoms' potentials in each slab's middle, and followed to the interface along any field there.", "check_against_measurements": {"summary": "The valence offsets were compared with published measurements on 103 pairs, whatever face was measured, and the conduction offsets on 40, many of them derived from measured gaps. They were 0.91 and 0.93 eV off (root mean square). Half of the valence offsets were within 0.38 eV, but 19 missed by over 1 eV, and the worst by 3.9 eV. Sorted afterwards, those with a face that is said to be made neutral by a partly filled plane, or with a warning of a field, did no better than predicting no change, and those with a gap of over 6 eV were about 1.2 eV off. The work and the dipole are unchecked. About a fifth of the library was added after this comparison: most of its magnets, ordered alloys and semimetals, every crystal of over 24 atoms, and those with Pr, Nd or a noble gas.", "properties": {"valence offset": {"bar": "missed, with a mean error in a change of 0.92 eV, against a bar of 0.35 and 1.76 for predicting no change", "least_change_taken_as_resolved": "0.95 eV"}, "conduction offset": {"bar": "missed, with a mean error in a change of 0.70 eV, against a bar of 0.35 and 1.42 for predicting no change", "least_change_taken_as_resolved": "0.95 eV"}}}, "known_limit": "Our DFT code often warns that a k-mesh, which is shifted off Γ, lacks the crystal's symmetry. For 107 bulk crystals with that warning, the HSE06 gaps were within 0.1 eV of VASP's. Its effect on the slabs is untested.", "warnings": ["Nothing tests how far the two crystals would react in time, or whether this interface could be grown. Other faces, endings or oxygen contents can give very different values."], "substrate": {"formula": "Mg2NF", "space_group": "I4_1/amd", "lattice_lengths_A": [4.156, 4.156, 9.986], "face": "(001)", "cells_in_the_ending": 1, "outer_planes_before_relaxing": "Mg, NF at 0.4 Å, Mg at 0.7 Å, Mg at 2.5 Å", "on_the_relaxed_bare_face": "each element's outermost atom lies at a depth of 0.0 Å for Mg, 0.1 Å for F and 0.3 Å for N", "hse06_gap_eV": 3.67, "r2scan_rvv10_gap_without_spin_orbit_coupling_eV": 2.93, "spin_orbit_coupling_included": false, "bare_ionisation_energy_eV": 4.92, "bare_electron_affinity_eV": 1.25}, "film": {"formula": "CuAlO2", "space_group": "R-3m", "lattice_lengths_A": [2.834, 2.834, 16.945], "face": "(01-12)", "cells_in_the_ending": 1, "outer_planes_before_relaxing": "O, CuAl at 0.5 Å, O at 1.0 Å, O at 2.4 Å", "on_the_relaxed_bare_face": "each element's outermost atom lies at a depth of 0.0 Å for O, 0.5 Å for Cu and 0.6 Å for Al", "note": "The lattice lengths are the unstrained crystal's, and the bare levels the strained film's.", "hse06_gap_eV": 3.5, "r2scan_rvv10_gap_without_spin_orbit_coupling_eV": 2.24, "spin_orbit_coupling_included": true, "bare_ionisation_energy_eV": 5.84, "bare_electron_affinity_eV": 2.34}, "fit": "2 cells of CuAlO₂(01-12) on 2 of Mg₂NF(001), with [01-1-1] along [110], in 34.5 Å² and 128 atoms; the film is strained by +3.7% and −0.1% in the plane and −0.9% along its normal", "values": {"valence_offset_eV": 0.17, "conduction_offset_eV": -0.0, "work_of_separation_J_per_m2": 1.51, "shortest_distance_across_A": 1.95, "interface_dipole_eV": 1.09, "alignment": "between types I and II, as the two conduction edges are nearly level"}, "standard_errors": {}, "definitions": {"valence_offset_eV": "The film's valence edge less the substrate's.", "conduction_offset_eV": "The film's conduction edge less the substrate's.", "work_of_separation_J_per_m2": "The energy to part the interface into two relaxed slabs, with the film still strained.", "shortest_distance_across_A": "The shortest distance between an atom of the substrate and one of the film.", "interface_dipole_eV": "How far joining raises the film's levels against the substrate's, from where a common vacuum level puts them."}, "search": ["the learned potential PET-MAD, with D3's dispersion, relaxed 32 placings, and has a work of separation of 1.63 J/m² for this one", "Mg₂NF ends, before relaxing and in one cell of its face, in Mg, NF at 0.4 Å, Mg at 0.7 Å, Mg at 2.5 Å", "CuAlO₂ ends, before relaxing and in one cell of its face, in O, CuAl at 0.5 Å, O at 1.0 Å, O at 2.4 Å"], "other_endings": [], "bonding": "shortest distance across 1.95 Å (O–Mg, the film's atom first); contacts within 1.17 times their covalent radii and 0.7 Å of both atoms' shortest: O–Mg 8.7 per nm² at 1.95–2.38 Å, Al–N 2.9 per nm² at 2.05 Å, Cu–Mg 5.8 per nm² at 2.60–3.07 Å", "structure": {"cell_A": [[4.156, 4.156, 0.0], [-4.156, 4.156, 0.0], [0.0, 0.0, 50.4]], "symbols": "Mg N F Mg Mg N F Mg Mg N F Mg Mg N F Mg Mg N F Mg Mg N F Mg Mg N F Mg Mg N F Mg Mg N F Mg Mg N F Mg Mg N F Mg Mg N F Mg Mg N F Mg Mg N F Mg Mg N F Mg Mg N F Mg O Cu Al O O Cu Al O O Cu Al O O Cu Al O O Cu Al O O Cu Al O O Cu Al O O Cu Al O O Cu Al O O Cu Al O O Cu Al O O Cu Al O O Cu Al O O Cu Al O O Cu Al O O Cu Al O", "substrate_atoms": 64, "positions_from_the_learned_potential_A": [[2.07, 2.08, 6.78], [2.07, 4.16, 7.11], [-0.0, 6.23, 6.84], [4.15, 4.15, 7.37], [2.08, 4.16, 9.21], [4.15, 4.16, 9.58], [-2.08, 6.23, 9.64], [-0.0, 2.08, 9.97], [4.16, 4.16, 11.72], [-0.0, 6.23, 12.08], [2.08, 4.16, 12.08], [2.08, 2.08, 12.45], [-0.0, 6.23, 14.21], [2.08, 2.08, 14.58], [4.16, 4.16, 14.58], [-2.08, 4.16, 14.95], [2.08, 2.08, 16.71], [2.08, 4.16, 17.08], [-0.0, 6.23, 17.08], [0.0, 0.0, 17.45], [2.08, 4.16, 19.21], [4.16, 4.16, 19.57], [2.08, 2.08, 19.57], [0.0, 2.08, 19.94], [-4.15, 4.16, 21.67], [0.03, 6.26, 22.04], [2.07, 4.17, 22.01], [2.07, 2.14, 22.37], [-0.02, 6.26, 24.19], [2.12, 2.15, 24.4], [-0.01, 8.29, 24.8], [-2.02, 4.24, 24.55], [2.07, 6.23, 6.78], [-2.08, 4.16, 7.11], [-0.0, 2.08, 6.84], [-0.0, 4.15, 7.37], [-2.08, 4.16, 9.21], [-0.0, 4.16, 9.58], [2.08, 6.23, 9.64], [-0.0, 6.23, 9.97], [-0.0, 4.16, 11.72], [-0.0, 2.08, 12.08], [-2.08, 4.16, 12.08], [-2.08, 2.08, 12.45], [-0.0, 2.08, 14.21], [2.08, 6.23, 14.58], [-0.0, 4.16, 14.58], [2.08, 4.16, 14.95], [2.08, 6.23, 16.71], [-2.08, 4.16, 17.08], [-0.0, 2.08, 17.08], [0.0, 4.16, 17.45], [-2.08, 4.16, 19.21], [-0.0, 4.16, 19.57], [2.08, 6.23, 19.57], [0.0, 6.23, 19.94], [-0.0, 4.16, 21.73], [-0.02, 2.05, 22.07], [-2.07, 4.15, 22.3], [2.09, 6.19, 22.44], [0.04, 2.1, 24.34], [2.02, 6.2, 24.63], [-0.01, 4.16, 24.28], [2.04, 4.12, 24.83], [2.06, 6.24, 43.62], [0.8, 4.97, 43.13], [-2.46, 3.79, 43.07], [-0.5, 3.68, 42.72], [-2.62, 3.63, 41.25], [0.27, 6.52, 40.78], [-0.76, 3.42, 40.82], [-0.99, 5.26, 40.31], [-1.08, 3.1, 38.98], [1.81, 5.99, 38.47], [-1.3, 4.95, 38.47], [0.55, 4.72, 37.96], [-1.64, 4.63, 36.65], [-2.9, 3.35, 36.14], [0.22, 4.39, 36.13], [-0.01, 6.24, 35.62], [-0.12, 4.07, 34.31], [-1.38, 2.8, 33.8], [-0.34, 5.92, 33.8], [1.52, 5.68, 33.28], [-0.67, 5.59, 31.97], [-1.93, 4.32, 31.46], [1.18, 5.36, 31.46], [0.96, 7.2, 30.95], [0.87, 5.04, 29.61], [-0.4, 3.77, 29.12], [0.67, 6.9, 29.11], [-1.66, 2.49, 28.61], [0.37, 6.68, 27.24], [-0.96, 5.44, 26.97], [-1.91, 2.28, 26.64], [-2.14, 4.13, 26.5], [4.14, 4.16, 43.62], [2.87, 2.89, 43.13], [-0.38, 1.71, 43.07], [1.58, 1.6, 42.72], [-0.54, 1.56, 41.25], [2.35, 4.44, 40.78], [1.32, 1.34, 40.82], [1.08, 3.18, 40.31], [1.0, 1.02, 38.98], [3.89, 3.91, 38.47], [0.77, 2.87, 38.47], [2.63, 2.64, 37.96], [0.44, 2.55, 36.65], [-0.82, 1.28, 36.14], [2.3, 2.32, 36.13], [2.07, 4.16, 35.62], [1.96, 1.99, 34.31], [0.7, 0.72, 33.8], [1.74, 3.84, 33.8], [3.59, 3.6, 33.28], [1.41, 3.52, 31.97], [0.14, 2.24, 31.46], [3.26, 3.28, 31.46], [3.03, 5.13, 30.96], [2.96, 2.98, 29.62], [1.69, 1.7, 29.21], [2.72, 4.84, 29.12], [0.41, 0.45, 28.72], [2.47, 4.5, 27.16], [1.19, 3.15, 27.1], [0.25, 0.26, 26.91], [-0.06, 2.01, 26.43]], "relaxed_positions_A": [[2.07, 2.08, 6.78], [2.07, 4.16, 7.11], [-0.0, 6.23, 6.84], [4.15, 4.15, 7.37], [2.08, 4.16, 9.21], [4.15, 4.16, 9.58], [-2.08, 6.23, 9.64], [-0.0, 2.08, 9.97], [4.16, 4.16, 11.72], [0.0, 6.23, 12.08], [2.08, 4.16, 12.08], [2.08, 2.08, 12.45], [0.0, 6.23, 14.21], [2.08, 2.08, 14.58], [4.16, 4.16, 14.58], [-2.08, 4.16, 14.95], [2.08, 2.08, 16.71], [2.08, 4.16, 17.08], [0.0, 6.23, 17.08], [0.0, 0.0, 17.45], [2.08, 4.16, 19.21], [4.16, 4.16, 19.57], [2.08, 2.08, 19.57], [0.0, 2.08, 19.94], [-4.15, 4.16, 21.68], [0.03, 6.26, 22.05], [2.06, 4.17, 21.98], [2.07, 2.14, 22.4], [-0.02, 6.25, 24.22], [2.11, 2.15, 24.42], [-0.02, 8.28, 24.88], [-2.02, 4.25, 24.6], [2.07, 6.23, 6.78], [-2.08, 4.16, 7.11], [-0.0, 2.08, 6.84], [-0.0, 4.15, 7.37], [-2.08, 4.16, 9.21], [-0.0, 4.16, 9.58], [2.08, 6.23, 9.64], [-0.0, 6.23, 9.97], [0.0, 4.16, 11.72], [0.0, 2.08, 12.08], [-2.08, 4.16, 12.08], [-2.08, 2.08, 12.45], [0.0, 2.08, 14.21], [2.08, 6.23, 14.58], [0.0, 4.16, 14.58], [2.08, 4.16, 14.95], [2.08, 6.23, 16.71], [-2.08, 4.16, 17.08], [0.0, 2.08, 17.08], [0.0, 4.16, 17.45], [-2.08, 4.16, 19.21], [0.0, 4.16, 19.57], [2.08, 6.23, 19.57], [0.0, 6.23, 19.94], [-0.01, 4.15, 21.75], [-0.02, 2.05, 22.08], [-2.07, 4.14, 22.33], [2.09, 6.18, 22.48], [0.04, 2.1, 24.39], [2.03, 6.2, 24.67], [-0.01, 4.16, 24.3], [2.03, 4.12, 24.91], [2.07, 6.25, 43.67], [0.81, 4.98, 43.18], [-2.45, 3.8, 43.12], [-0.49, 3.69, 42.77], [-2.61, 3.65, 41.29], [0.28, 6.53, 40.83], [-0.75, 3.43, 40.86], [-0.98, 5.27, 40.36], [-1.06, 3.11, 39.02], [1.82, 6.0, 38.52], [-1.29, 4.96, 38.52], [0.56, 4.73, 38.01], [-1.63, 4.64, 36.7], [-2.89, 3.37, 36.18], [0.23, 4.41, 36.18], [0.0, 6.25, 35.67], [-0.11, 4.08, 34.36], [-1.37, 2.81, 33.85], [-0.33, 5.93, 33.84], [1.53, 5.69, 33.33], [-0.66, 5.61, 32.02], [-1.92, 4.33, 31.51], [1.19, 5.37, 31.51], [0.97, 7.21, 31.0], [0.87, 5.05, 29.66], [-0.41, 3.77, 29.19], [0.67, 6.9, 29.16], [-1.66, 2.49, 28.66], [0.37, 6.68, 27.29], [-0.95, 5.43, 27.03], [-1.9, 2.29, 26.7], [-2.14, 4.14, 26.54], [4.15, 4.17, 43.67], [2.89, 2.91, 43.18], [-0.37, 1.73, 43.12], [1.59, 1.61, 42.77], [-0.53, 1.57, 41.29], [2.36, 4.45, 40.83], [1.33, 1.35, 40.86], [1.09, 3.19, 40.36], [1.01, 1.04, 39.02], [3.9, 3.92, 38.52], [0.78, 2.88, 38.52], [2.64, 2.65, 38.01], [0.45, 2.56, 36.7], [-0.81, 1.29, 36.18], [2.31, 2.33, 36.18], [2.08, 4.17, 35.67], [1.97, 2.01, 34.36], [0.71, 0.73, 33.85], [1.75, 3.85, 33.84], [3.6, 3.62, 33.33], [1.42, 3.53, 32.02], [0.16, 2.25, 31.51], [3.27, 3.29, 31.51], [3.04, 5.15, 31.01], [2.96, 2.99, 29.67], [1.69, 1.71, 29.27], [2.73, 4.85, 29.17], [0.41, 0.46, 28.76], [2.47, 4.51, 27.21], [1.17, 3.17, 27.17], [0.25, 0.26, 26.95], [-0.06, 2.01, 26.48]], "largest_force_eV_per_A": 0.06}, "run_times": ["structure search with the learned potential PET-MAD and D3 (128 atoms): 300 s on 16 vCPUs (AMD EPYC).", "r²SCAN+rVV10 potentials and edges of a bulk crystal in our DFT code, 2 runs (4 to 8 atoms): 4 to 5 s each on 16 vCPUs (AMD EPYC).", "HSE06 band edges of a bulk crystal in our DFT code, 2 runs (4 to 8 atoms): 4 to 6 s each on 16 vCPUs (AMD EPYC).", "r²SCAN+rVV10 relaxation of a slab in our DFT code, 3 runs (64 to 128 atoms): 68 to 599 s each on 16 vCPUs (Intel Xeon).", "r²SCAN+rVV10 single point of a slab in our DFT code, 3 runs (64 to 128 atoms): 18 to 337 s each on 16 vCPUs (AMD EPYC, Intel Xeon)."]}